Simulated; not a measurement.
{"formula": "Co2RhTe6", "space_group": "C2/m", "property": "orbital make-up of the electronic states", "method": {"name": "r²SCAN, with Löwdin's projections of the states", "program": "our DFT code", "known_error": "In our tests on 61 crystals, our DFT code and VASP agreed within 0.05 eV on a centre and 1 point on a share nine times in ten, but another choice of orbitals often changes a share by 10 to 60% of itself, and typically moves a centre by 0.1 eV, or by 0.3 for an early metal's d and 0.7 for a metal's p."}, "notes": ["Our DFT code projects the states on free atoms' orbitals, made orthogonal by Löwdin's method, and our own script averages over energy, so counts and shares are approximate.", "A shell's centre is the mean energy of the middle 80% of its filled states, over all its element's atoms, and its marks are the means around their 10% and 90% points. Its count includes its share of the bonds, so a formally empty shell has one too.", "Energies are from the Fermi level, and states are counted down to −12 eV, or −17 for Te 5s and Te 5p. A shell may have gaps between its marks, so its centre is a mean and needn't be a level. Weight in a distant band can pull a mark far out, and the centre too.", "Densities of states are of both spins, and are converged to about 5%, except beside narrow peaks and in dips. Those at the Fermi level are averaged over about 0.1 eV, so beside a steep edge they take in its tail.", "The rest of the states lies in shells that aren't named, such as most elements' outer s, or in no orbital, as between the atoms. Most metals' empty p shells aren't projected on, so their neighbours' counts and shares take in part of that weight.", "These states are calculated without spin–orbit coupling, which would split Te 5p."], "structure": {"cell": {"a": 19.51, "b": 3.896, "c": 5.399, "beta": 90.24}, "sites": [["Co", "4i", 0.3402, 0, 0.4898], ["Rh", "2a", 0, 0, 0], ["Te", "4i", 0.1224, 0, 0.7812], ["Te", "4i", 0.2163, 0, 0.2742], ["Te", "4i", 0.453, 0, 0.7118]], "relaxed_in": "r²SCAN", "starting_structure": "a guess, made by putting other elements into another crystal's structure, and relaxing or resizing it with learned potentials"}, "values": {"filled_shells": {"Co 3d": {"electrons_per_atom": 8.0, "centre_eV": -1.97, "lower_mark_eV": -3.7, "upper_mark_eV": -1.0}, "Rh 4d": {"electrons_per_atom": 8.3, "centre_eV": -3.26, "lower_mark_eV": -5.4, "upper_mark_eV": -1.8}, "Te 5s": {"electrons_per_atom": 1.8, "centre_eV": -12.01, "lower_mark_eV": -13.5, "upper_mark_eV": -8.0}, "Te 5p": {"electrons_per_atom": 4.1, "centre_eV": -3.86, "lower_mark_eV": -6.4, "upper_mark_eV": -1.2}}, "states_at_the_fermi_level_per_eV_per_atom": 0.25, "mean_states_per_eV_per_atom_in_ranges_from_the_fermi_level": {"−1.5 to 0 eV": 0.68, "−0.3 to 0 eV": 0.22, "0 to 0.3 eV": 0.44, "0 to 1.5 eV": 0.64}, "shares_at_the_fermi_level_percent": {"Te 5p": 38, "Co 3d": 34, "Rh 4d": 17, "Te 5s": 7, "the rest": 3}, "states_at_the_fermi_level_per_eV_per_atom_of_its_element": {"Co 3d": 0.39, "Rh 4d": 0.38, "Te 5s": 0.028, "Te 5p": 0.14}}, "ground_state": {"method": "r²SCAN", "program": "our DFT code", "energy_above_hull_meV_per_atom": 14, "magnetic_order": "none"}, "notes_on_the_results": {"notes": ["Within 1.5 eV of the Fermi level the density of states, per eV and atom and averaged over about 0.1 eV, is highest (1.71) at the lower end of that range. Within 1.5 eV of the Fermi level it is lowest (0.20) at −0.10 eV."]}, "run_times": {"this_property": ["Our DFT code, r²SCAN single point with density of states (9 atoms, 567 k-points, 3,468-point k-mesh for the density of states): 73 s on 16 vCPUs (AMD EPYC)."]}}